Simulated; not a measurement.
{"property": "local vibrational modes of a defect", "host": "bixbyite Y₂O₃", "formula": "Y2O3", "defect": "Al on a site of Y paired with Hf on a site of Y", "symbol": "Al_Y–Hf_Y", "charge": "0", "space_group_of_the_host": "Ia-3", "series": ["Local modes of Al on a site of Y paired with another defect, in bixbyite Y₂O₃", "Local modes of Al_Y–Hf_Y in bixbyite Y₂O₃, by charge", "Local modes of Al_Y–Hf_Y(0) across hosts"], "method": "Every value is calculated by DFT, and not measured, in the plane-wave PAW program VASP 6.6.1, and is in the meta-GGA r²SCAN unless it's under another method's name. The cell has 80 sites, on the lattice of r²SCAN in our DFT code, with one mean-value k-point, a cutoff of 500 eV and the PAW files Al, Hf_sv_GW, O_GW_new and Y_sv. Each run began with a rough one in PBEsol. The form and spin that it starts from were the lowest at this charge in HSE06, in a search of many sites, shapes and spins in our DFT code, on an earlier build, in which this charge is stable for some Fermi levels. That leaves out states whose carrier spreads into the host's bands. Such a search misses a lower form in about 4% of cases. r²SCAN relaxed that start, and moved the light atom (Al#1) by ±0.02 Å along three axes. The other force constants began as the perfect supercell's in r²SCAN, with guessed springs for new bonds. Those that a local mode needs were then calculated, by further moves along it, until at least 95% of it lay along calculated moves. That analysis is by our own code. To compare methods, the screened hybrid HSE06 and the GGAs PBEsol and RPBE were each set to relax the defect in that cell, and to move it there along the highest of those modes, up to three (only the highest of a degenerate set), allowing for a small change in their shape. All keep that one lattice. Each method's own would change its values. There is no dispersion term, spin–orbit coupling, temperature or zero-point expansion of the lattice.", "lab_check": "For modes of heavier atoms, r²SCAN passed a check against 45 measured lines in semiconductors, with none in an oxide. It found no mode for one. Its harmonic values of the rest were 2.0% off on average and 9% at worst, and its changes between defects in one host were 8% off, with the right sign in 269 of the 270 that were over 3%. HSE06 was about 2% off, and PBEsol and RPBE 3 to 4% too low. Over both H and heavier atoms, 45 isotope shifts were 4.6% off. Most of the measured lines were read in abstracts, reviews and tables, and no mode in a gap of the host's bands was among them.", "known_error": "In 95 defects in oxides, nitrides and other crystals with wide gaps, a cell of about twice this size changed local modes by 0.5% on average and 2.6% at most, but for one that relaxed otherwise. A 2×2×2 k-mesh changed those of about 120 defects by 0.2% on average and 3% at most. Harder PAW files at 950 eV changed 115 defects' modes by 0.5% on average and 7% at most. Moving every atom changed three defects' by at most 0.2%. A mode near a band's edge can count as local in one cell and not in another, and one can be missed if it's weakly localised, above all in a gap, or if it lies mostly on a displaced neighbour. Under 1,000 cm⁻¹ HSE06's values, which come from its forces, are now and then rough. ", "definitions": "A local mode here lies outside the perfect crystal's phonon bands (over 1% above their top, or in a gap and 2.5% clear of them), and has at least 30% of its kinetic energy on the light atoms and their neighbours. The defect's other atoms may have modes of their own, which are given apart, and only where they were calculated and lie over 2% above the bands. The point group is that of the atoms within about 3 Å of the defect, to 0.05 Å. Modes that it makes degenerate are given as one, at their mean, since the cell's shape and its k-points can split them, and can lower the point group too. Wavenumbers are harmonic unless they're called anharmonic, and are for each element's commonest isotope. Whether a mode shows in infrared absorption or Raman scattering isn't calculated. A light atom's force constants and own wavenumbers are with every other atom held, along its three principal axes, and aren't lines of a spectrum. Its quartiles are those of the wavenumbers among which its kinetic energy along that axis is shared once all atoms move. Inside the host's bands these are rough, since they rest mostly on the perfect crystal's force constants, and are no sharp lines. A small v is a vacancy.", "structure_in_r²SCAN": {"shape": "One Al lies 0.51 Å from a 6-fold site of Y, with 4 O at 1.81 to 1.88 Å. One Hf lies on a 6-fold site of Y, with 6 O at 2.01 to 2.20 Å. Those two atoms are 4.06 Å apart.", "point_group": "C1", "atoms_Å": {"Al#1": "0.000 0.000 0.000", "O#2": "1.338 0.951 -0.755", "O#3": "-0.865 -1.264 -0.970", "O#4": "1.015 -0.805 1.331", "O#5": "-1.224 1.323 -0.539", "Hf#6": "-2.611 0.068 3.105"}, "largest_force_left_eV/Å": 0.004}, "electrons_in_r²SCAN": {"net_spin_μB": 1, "least_gap_within_one_spin_at_the_k_point_eV": 1.29, "energies_of_other_net_spins_above_it_unrelaxed_eV": {"3 μB": 4.93}}, "top_of_the_host's_phonon_bands_in_r²SCAN": "619 cm⁻¹, from the force constants of a perfect cell of 160 sites. Those lack the long-range field of the longest longitudinal optical waves, which may lie higher, or in a gap. Without that field a gap among the optical bands can also close, and a mode in it then isn't listed.", "local_modes": [{"r²SCAN_wavenumber_cm⁻¹": 692, "degeneracy": 1, "lies": "12% above the host's phonon bands", "motion": "It mainly stretches O#2–Al#1.", "shares_of_its_kinetic_energy": {"O#2": 0.54, "Al#1": 0.24, "O#3": 0.04, "O#5": 0.02}, "moves_for_a_longest_of_1": {"Al#1": "-0.37 -0.35 0.06", "O#2": "0.81 0.40 -0.43", "O#3": "0.12 0.22 0.09", "O#4": "0.08 -0.04 0.11", "O#5": "-0.16 0.12 -0.02"}, "changes_of_bonds_with_those_moves": {"Al#1–O#2": 1.47, "Al#1–O#3": -0.65, "Al#1–O#4": 0.16, "Al#1–O#5": 0.21}, "direction_of_Al#1's_move": "7° from a ⟨110⟩ direction", "isotopes_in_r²SCAN": [{"change": "¹⁸O in place of ¹⁶O at O#2", "no_value": "It then mixes with other modes, or no longer counts as local."}], "by_method_cm⁻¹": {"r²SCAN": 692, "HSE06": 688, "PBEsol": 656, "RPBE": 668}, "methods'_range_as_%_of_their_mean": 5.3}, {"r²SCAN_wavenumber_cm⁻¹": 668, "degeneracy": 1, "lies": "8% above the host's phonon bands", "motion": "It mainly stretches O#3–Al#1.", "shares_of_its_kinetic_energy": {"O#3": 0.53, "Al#1": 0.12, "O#5": 0.11, "O#2": 0.11}, "moves_for_a_longest_of_1": {"Al#1": "0.17 0.20 0.26", "O#2": "0.38 0.11 -0.22", "O#3": "-0.28 -0.84 -0.46", "O#4": "0.03 -0.10 0.07", "O#5": "-0.35 0.31 0.00"}, "changes_of_bonds_with_those_moves": {"Al#1–O#2": 0.3, "Al#1–O#3": 1.33, "Al#1–O#5": 0.49}, "isotopes_in_r²SCAN": [{"change": "¹⁸O in place of ¹⁶O at O#3", "wavenumber_cm⁻¹": 649, "shift_cm⁻¹": -18.7}], "by_method_cm⁻¹": {"r²SCAN": 668, "HSE06": 667, "PBEsol": 635, "RPBE": 648}, "methods'_range_as_%_of_their_mean": 5.1}], "modes_above_the_bands_on_the_defect's_other_atoms": [{"r²SCAN_wavenumber_cm⁻¹": 706, "atom_with_the_largest_share": "O (44%), 3.2 Å from the nearest light atom, with Hf at 2.01 Å, Y at 2.21 Å and Y at 2.33 Å"}], "light_atoms_in_r²SCAN": [{"atom": "Al#1", "neighbours_Å": {"O#2": 1.806, "O#3": 1.813, "O#4": 1.858, "O#5": 1.881}, "principal_axes": [{"axis": "0.75 0.64 0.20", "force_constant_eV/Å²": 23.8, "own_wavenumber_cm⁻¹": 490, "quartiles_cm⁻¹": [250, 460, 670]}, {"axis": "-0.36 0.64 -0.68", "force_constant_eV/Å²": 20.7, "own_wavenumber_cm⁻¹": 457, "quartiles_cm⁻¹": [280, 450, 560]}, {"axis": "0.56 -0.44 -0.71", "force_constant_eV/Å²": 13.8, "own_wavenumber_cm⁻¹": 372, "quartiles_cm⁻¹": [230, 280, 480]}]}], "bonds_by_method_Å": {"mean from Al#1 to O#2, O#3 and O#4": {"r²SCAN": 1.826, "HSE06": 1.826, "PBEsol": 1.842, "RPBE": 1.839}}, "host_crystal": {"primitive_cell_Å": ["5.3045 5.3045 5.3045", "5.3045 -5.3045 -5.3045", "-5.3045 5.3045 -5.3045"], "supercell_matrices": {"80 sites": [[1, 0, 1], [0, 1, 1], [-1, -1, 0]]}}, "run_times": ["r²SCAN relaxation, force constants and local modes, in VASP, in the small cell (80 atoms): 8,889 s on 16 vCPUs (Intel Xeon).", "HSE06 relaxation and displacements, in VASP, in the small cell (80 atoms): 7,705 s on 32 vCPUs (AMD EPYC).", "PBEsol relaxation and displacements, in VASP, in the small cell (80 atoms): 1,319 s on 16 vCPUs (AMD EPYC).", "RPBE relaxation and displacements, in VASP, in the small cell (80 atoms): 1,775 s on 16 vCPUs (AMD EPYC).", "r²SCAN single point at another spin, in VASP, in the small cell (80 atoms): 351 s on 16 vCPUs (AMD EPYC)."]}